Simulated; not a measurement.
{"series": "Ordered monolayers: R = 1H,1H,2H,2H-perfluorodecyl; bare monoclinic HfO₂(001); 3.79 molecules per nm²", "what_changes": "the head", "about": "These values are gathered from the members' own records, and the series may have further members that aren't given here. A pair of members is compared in the methods that have both. The methods disagree on it if two put it in opposite orders, each by more than any stated margin, and it's otherwise too close to tell if one is within that margin. Signs are counted likewise. A percentage is null where the mean size is within the margin. Agreement between methods doesn't show that they're right.", "quantities": [{"quantity": "the energy of the equation, per molecule, in eV", "methods_and_checks": ["Plane-wave PAW DFT in VASP 6.6.1, at 0 K with no vibrations. rev-vdW-DF2 relaxed the structures, and r²SCAN+rVV10, optB88-vdW and BEEF-vdW are single points on those. These calculations missed our marks against measured monolayers, as their changes of work function are off by 69 to 87%, mostly too negative, and their energies are unchecked. A second, harder search of 55 random layers found a packing over 0.1 eV lower for 3 of them, by up to 0.3 eV (16%). It moved their changes of work function, which depend strongly on the packing, by about 0.14 eV (12%) on average, and by up to 1.6 eV."], "members": [{"member": "R–COOH → RCOO* + H*", "note": "One of the face's O has moved by 0.8 Å under the layer, and the values include that change of the face.", "rev-vdW-DF2": -2.97, "r²SCAN+rVV10": -3.43, "optB88-vdW": -3.6, "BEEF-vdW": -2.61}, {"member": "R–NH₂ → RNH₂*", "rev-vdW-DF2": -2.12, "r²SCAN+rVV10": -2.4, "optB88-vdW": -2.69, "BEEF-vdW": -1.98}, {"member": "R–OH → RO* + H*", "rev-vdW-DF2": -2.63, "r²SCAN+rVV10": -3.05, "optB88-vdW": -3.21, "BEEF-vdW": -2.31}, {"member": "R–PO(OH)₂ → RPO₃H* + H*", "note": "One of the face's O has moved by 0.8 Å under the layer, and the values include that change of the face.", "rev-vdW-DF2": -4.07, "r²SCAN+rVV10": -4.61, "optB88-vdW": -4.76, "BEEF-vdW": -3.52}, {"member": "R–SH → RS* + H*", "rev-vdW-DF2": -2.11, "r²SCAN+rVV10": -2.53, "optB88-vdW": -2.68, "BEEF-vdW": -1.8}, {"member": "R–SO₃H → RSO₃* + H*", "rev-vdW-DF2": -3.49, "r²SCAN+rVV10": -4.0, "optB88-vdW": -4.19, "BEEF-vdW": -3.08}], "agreement": {"margin": 0.1, "all methods": {"on_each_member's_sign": {"agree": 6, "disagree": 0}, "on_each_pair's_order": {"agree": 14, "disagree": 1}}, "r²SCAN+rVV10 against rev-vdW-DF2": {"on_each_member's_sign": {"agree": 6, "disagree": 0}, "on_each_pair's_order": {"agree": 14, "disagree": 0, "too_close_to_tell": 1}, "mean_difference": -0.438, "mean_absolute_difference_as_percent_of_the_mean_size": 15.1, "mean_absolute_difference_in_changes_between_members_as_percent_of_their_mean_size": 11.3}, "optB88-vdW against rev-vdW-DF2": {"on_each_member's_sign": {"agree": 6, "disagree": 0}, "on_each_pair's_order": {"agree": 14, "disagree": 0, "too_close_to_tell": 1}, "mean_difference": -0.623, "mean_absolute_difference_as_percent_of_the_mean_size": 21.5, "mean_absolute_difference_in_changes_between_members_as_percent_of_their_mean_size": 7.4}, "BEEF-vdW against rev-vdW-DF2": {"on_each_member's_sign": {"agree": 6, "disagree": 0}, "on_each_pair's_order": {"agree": 14, "disagree": 0, "too_close_to_tell": 1}, "mean_difference": 0.348, "mean_absolute_difference_as_percent_of_the_mean_size": 12.0, "mean_absolute_difference_in_changes_between_members_as_percent_of_their_mean_size": 16.8}}}, {"quantity": "the change of work function, in eV", "methods_and_checks": ["Plane-wave PAW DFT in VASP 6.6.1, at 0 K with no vibrations. rev-vdW-DF2 relaxed the structures, and r²SCAN+rVV10, optB88-vdW and BEEF-vdW are single points on those. These calculations missed our marks against measured monolayers, as their changes of work function are off by 69 to 87%, mostly too negative, and their energies are unchecked. A second, harder search of 55 random layers found a packing over 0.1 eV lower for 3 of them, by up to 0.3 eV (16%). It moved their changes of work function, which depend strongly on the packing, by about 0.14 eV (12%) on average, and by up to 1.6 eV."], "members": [{"member": "R–COOH → RCOO* + H*", "note": "One of the face's O has moved by 0.8 Å under the layer, and the values include that change of the face.", "rev-vdW-DF2": -0.35, "r²SCAN+rVV10": -0.39, "optB88-vdW": -0.35, "BEEF-vdW": -0.28}, {"member": "R–NH₂ → RNH₂*", "rev-vdW-DF2": -1.85, "r²SCAN+rVV10": -1.89, "optB88-vdW": -1.86, "BEEF-vdW": -1.84}, {"member": "R–OH → RO* + H*", "rev-vdW-DF2": 0.2, "r²SCAN+rVV10": 0.23, "optB88-vdW": 0.2, "BEEF-vdW": 0.27}, {"member": "R–PO(OH)₂ → RPO₃H* + H*", "note": "One of the face's O has moved by 0.8 Å under the layer, and the values include that change of the face.", "rev-vdW-DF2": -0.2, "r²SCAN+rVV10": -0.2, "optB88-vdW": -0.19, "BEEF-vdW": -0.14}, {"member": "R–SH → RS* + H*", "rev-vdW-DF2": 0.04, "r²SCAN+rVV10": 0.08, "optB88-vdW": 0.05, "BEEF-vdW": 0.12}, {"member": "R–SO₃H → RSO₃* + H*", "rev-vdW-DF2": -0.06, "r²SCAN+rVV10": -0.05, "optB88-vdW": -0.06, "BEEF-vdW": 0.01}], "agreement": {"margin": 0.3, "all methods": {"on_each_member's_sign": {"agree": 1, "disagree": 0, "too_close_to_tell": 5}, "on_each_pair's_order": {"agree": 8, "disagree": 0, "too_close_to_tell": 7}}, "r²SCAN+rVV10 against rev-vdW-DF2": {"on_each_member's_sign": {"agree": 2, "disagree": 0, "too_close_to_tell": 4}, "on_each_pair's_order": {"agree": 8, "disagree": 0, "too_close_to_tell": 7}, "mean_difference": 0.0, "mean_absolute_difference_as_percent_of_the_mean_size": 5.9, "mean_absolute_difference_in_changes_between_members_as_percent_of_their_mean_size": 5.4}, "optB88-vdW against rev-vdW-DF2": {"on_each_member's_sign": {"agree": 2, "disagree": 0, "too_close_to_tell": 4}, "on_each_pair's_order": {"agree": 8, "disagree": 0, "too_close_to_tell": 7}, "mean_difference": 0.00167, "mean_absolute_difference_as_percent_of_the_mean_size": 1.1, "mean_absolute_difference_in_changes_between_members_as_percent_of_their_mean_size": 1.1}, "BEEF-vdW against rev-vdW-DF2": {"on_each_member's_sign": {"agree": 1, "disagree": 0, "too_close_to_tell": 5}, "on_each_pair's_order": {"agree": 8, "disagree": 0, "too_close_to_tell": 7}, "mean_difference": 0.06, "mean_absolute_difference_as_percent_of_the_mean_size": 13.3, "mean_absolute_difference_in_changes_between_members_as_percent_of_their_mean_size": 3.3}}}]}